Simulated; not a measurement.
{"formula": "YZn3As3", "space_group": "Ama2", "property": "effective masses", "method": {"name": "r²SCAN without spin–orbit coupling or phonons, as the bare bands' conductivity masses, averaged over each edge's carriers at 300 K", "program": "The DFT code and BoltzTraP2 26.3.1", "known_error": "In our tests against HSE06 with spin–orbit coupling, r²SCAN's mean masses were 8% off for the electrons of 12 semiconductors and 13% off for the holes of nine, which were mostly too light."}, "notes": ["A carrier's mass is the harmonic mean over directions.", "The distance to the next band is the least at one k-point, among the states within 0.1 eV of the edge.", "Coordinates of k are in the reciprocal axes of the conventional cell."], "caution": "The crystal's structure or ground state is in some doubt; see the notes after the results.", "values": {"electron_mass_mₑ": 0.52, "electron_masses_by_direction_mₑ": {"along b": 0.32, "along c": 0.45, "along a": 3.0}, "electron_density_of_states_mass_mₑ": 1.7, "effective_density_of_conduction_states_at_300_K_per_cm3": 5.7e+19, "conduction_bottom_at": "zone-boundary point k = (0, 0.5, 0.5)", "distance_to_the_next_conduction_band_eV": 0.0, "hole_mass_mₑ": 0.35, "hole_masses_by_direction_mₑ": {"along b": 0.18, "along c": 0.49, "along a": 1.0}, "hole_density_of_states_mass_mₑ": 0.43, "effective_density_of_valence_states_at_300_K_per_cm3": 7.1e+18, "valence_top_at": "Γ", "distance_to_the_next_valence_band_eV": 0.0}, "structure": {"cell": {"a": 20.312, "b": 7.129, "c": 4.104}, "sites": [["Y", "4a", 0, 0, 0], ["Zn", "4b", 0.25, 0.1884, 0.4179], ["Zn", "8c", 0.1291, 0.3323, 0.0047], ["As", "4b", 0.25, 0.3567, 0.9137], ["As", "8c", 0.0845, 0.1663, 0.5015]], "relaxed_in": "r²SCAN", "starting_structure": "a guess, made by putting other elements into another crystal's structure, and relaxing or resizing it with learned potentials"}, "ground_state": {"method": "r²SCAN", "program": "dft", "energy_above_hull_meV_per_atom": 0, "magnetic_order": "none"}, "notes_on_the_results": {"notes": ["The remaining notes are on the crystal's structure and ground state.", "In r²SCAN, a gap as narrow as this crystal's is often half the real one, or less."]}, "run_times": {"this_property": ["r²SCAN single point with band energies, 6 runs (14 atoms, 96 k-points): from 17 s (bands at 49 k-points) to 65 s (bands at 320 k-points) on 16 vCPUs (AMD EPYC), summing to 4.5 min.", "BoltzTraP2, band interpolation and Boltzmann transport (14 atoms, 7 bands, 669 irreducible k-points): 29 s on 4 vCPUs (AMD EPYC).", "Together these used 74 vCPU-minutes."]}}